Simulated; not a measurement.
{"material": "P2₁/m Ta₂Se₃(10-1) on Pm-3m RbGeI₃(110)", "family": "metals on semiconductors and insulators", "design": {"substrate": "RbGeI3", "film": "Ta2Se3", "fit": 1}, "method": "One abrupt interface between two stoichiometric slabs in vacuum, at 0 K, with the film strained to the substrate. Indices are on the axes of each space group's standard setting. Each crystal was relaxed beforehand in r²SCAN+rVV10 in VASP. The learned potential PET-MAD ranked its faces and endings, and with D3 chose the arrangement, and but for magnetic metals and some other magnets set the film's thinning and inner displacements and each slab's far face, which DFT holds as they are. r²SCAN+rVV10 in our DFT code (PAW, 480 eV, dipole correction) relaxed up to 6 Å on each side of the interface, and the same atoms of each slab alone, for up to three pairs of endings. The values are those of the pair with the highest work of separation less the cost of its two cuts, which is the potential's less what the bare slabs gain in DFT. Band edges are those of the unstrained bulk crystals in HSE06, plus any spin–orbit shift from r²SCAN in VASP, lined up by the atoms' potentials in each slab's middle, and followed to the interface along any field there.", "check_against_measurements": {"summary": "The barriers were compared with published measurements on 249 pairs, whatever face was measured and with a pair's two barriers related by its measured gap, and were 0.45 eV off for electrons and 0.53 for holes (root mean square), with the largest misses on wide gaps. Their differences between two substrates under one metal beat predicting none, though for electrons only narrowly without the gaps of over 5 eV, but those between two metals on one substrate didn't: they were 0.44 eV off against 0.38, though 70% of those measured at 0.2 eV or more had the right sign. The works were compared with those of 62 pairs, mostly from liquid drops on ceramics or glass and then raised by 28% (the median by which the solid metals' calculated surface energies exceed their liquids' measured surface tensions), and were 0.76 J/m² too high on average, most of all on nitrides, SiC and diamond, and their differences were worse than predicting none (1.04 against 0.54 J/m²). The dipole is unchecked. Where two metals' barriers were calculated to differ by 0.65 eV or more, the measured difference was typically a third of that, so a ranking of metals is the calculation's, and may not hold in real contacts. The 25 electron barriers that were calculated at 0.6 eV or less, with 1.5 eV or more for holes, were 0.5 eV too low on average. About a fifth of the library was added after this comparison: most of its magnets, ordered alloys and semimetals, every crystal of over 24 atoms, and those with Pr, Nd or a noble gas. Eleven electron barriers with those metals, seven of them Cr's, were then 0.77 eV off, or 0.43 without Cr on BN, which was 2.2 eV too low. Three more were stopped unfinished.", "properties": {"electron barrier": {"bar": "missed, with an error in a change of substrate of 0.63 eV, against a bar of 0.40 and 1.31 for predicting no change", "least_change_taken_as_resolved": "0.65 eV"}, "hole barrier": {"bar": "missed, with an error in a change of substrate of 0.80 eV, against a bar of 0.40 and 1.71 for predicting no change", "least_change_taken_as_resolved": "0.8 eV"}}, "failed": {"a barrier's change between two metals on one substrate": "an error of 0.44 eV, against a bar of 0.40 and 0.38 for predicting no change", "work of separation": "an error in a change of 1.04 J/m², against a bar of 0.45 and 0.54 for predicting no change"}}, "known_limit": "Against measurements of liquid metals on crystals with a gap, this method's works of separation did worse than predicting no change. They are those of ideal, clean faces, and can be many times the measured ones, above all on diamond, SiC and nitrides.", "warnings": ["Nothing tests how far the two crystals would react in time, or whether this interface could be grown. Other faces, endings or oxygen contents can give very different values."], "caution": "Some of these results are doubtful; see the notes after them.", "substrate": {"formula": "RbGeI3", "space_group": "Pm-3m", "lattice_lengths_A": [5.826, 5.826, 5.826], "face": "(110)", "cells_in_the_ending": 1, "outer_planes_before_relaxing": "I, RbGeI at 2.1 Å (the cut goes through a plane of I₂, and leaves it partly filled, with I)", "on_the_relaxed_bare_face": "each element's outermost atom lies at a depth of 0.0 Å for I, 1.4 Å for Ge and 2.1 Å for Rb", "hse06_gap_eV": 0.36, "r2scan_rvv10_gap_without_spin_orbit_coupling_eV": 0.33, "spin_orbit_coupling_included": true, "bare_ionisation_energy_eV": 4.79, "bare_electron_affinity_eV": 4.43}, "film": {"formula": "Ta2Se3", "space_group": "P2_1/m", "lattice_lengths_A": [6.552, 3.415, 9.216], "face": "(10-1)", "cells_in_the_ending": 1, "outer_planes_before_relaxing": "Se₂, Se at 0.5 Å, Ta at 0.8 Å, Ta₂ at 1.8 Å", "on_the_relaxed_bare_face": "each element's outermost atom lies at a depth of 0.0 Å for Se and 1.0 Å for Ta", "note": "The lattice lengths are the unstrained crystal's, and the bare levels the strained film's.", "bare_work_function_eV": 4.62}, "fit": "3 cells of Ta₂Se₃(10-1) on 2 of RbGeI₃(110), with [010] along [1-11], in 96.0 Å² and 120 atoms; the film is strained by −1.5% and −4.0% in the plane and +2.7% along its normal", "values": {"electron_barrier_eV": -0.04, "hole_barrier_eV": 0.39, "work_of_separation_J_per_m2": 0.21, "shortest_distance_across_A": 3.2, "interface_dipole_eV": 0.23}, "standard_errors": {"electron_barrier_eV": 0.2, "hole_barrier_eV": 0.2, "interface_dipole_eV": 0.2}, "definitions": {"electron_barrier_eV": "The substrate's conduction edge less the Fermi level.", "hole_barrier_eV": "The Fermi level less the substrate's valence edge.", "work_of_separation_J_per_m2": "The energy to part the interface into two relaxed slabs, with the film still strained.", "shortest_distance_across_A": "The shortest distance between an atom of the substrate and one of the film.", "interface_dipole_eV": "How far joining raises the film's levels against the substrate's, from where a common vacuum level puts them.", "standard_errors": "Rough allowances for tied endings, a field in a slab, charge in r²SCAN's bands or a semimetal's gap on the k-mesh. They aren't statistical, and leave out the method's own error."}, "search": ["the learned potential PET-MAD, with D3's dispersion, relaxed 32 placings, and has a work of separation of 0.24 J/m² for this one", "RbGeI₃ ends, before relaxing and in one cell of its face, in I, RbGeI at 2.1 Å (the cut goes through a plane of I₂, and leaves it partly filled, with I)", "Ta₂Se₃ ends, before relaxing and in one cell of its face, in Se₂, Se at 0.5 Å, Ta at 0.8 Å, Ta₂ at 1.8 Å"], "other_endings": [], "bonding": "shortest distance across 3.20 Å (Ta–I, the film's atom first); contacts within 1.17 times their covalent radii and 0.7 Å of both atoms' shortest: Ta–I 1.0 per nm² at 3.20 Å", "structure": {"cell_A": [[5.826, 8.239, 0.0], [-5.826, 8.239, 0.0], [0.0, 0.0, 50.4]], "symbols": "I Rb Ge I I I Rb Ge I I I Rb Ge I I I Rb Ge I I I Rb Ge I I I Rb Ge I I I Rb Ge I I I Rb Ge I I I Rb Ge I I I Rb Ge I I I Rb Ge I I I Rb Ge I I Se Se Se Ta Ta Ta Ta Se Se Se Se Se Se Ta Ta Ta Ta Se Se Se Se Se Se Ta Ta Ta Ta Se Se Se Se Se Se Ta Ta Ta Ta Se Se Se Se Se Se Ta Ta Ta Ta Se Se Se Se Se Se Ta Ta Ta Ta Se Se Se", "substrate_atoms": 60, "positions_from_the_learned_potential_A": [[-2.89, 11.13, 7.21], [0.01, 4.06, 9.29], [-2.86, 8.81, 8.62], [-0.03, 0.08, 8.66], [2.91, 5.96, 10.77], [-2.91, 9.95, 11.15], [0.0, 0.0, 13.0], [-2.91, 12.36, 13.0], [0.0, 4.12, 13.0], [-2.91, 10.3, 15.06], [2.91, 6.18, 15.06], [0.0, 4.12, 17.12], [-2.91, 8.24, 17.12], [0.0, 0.0, 17.12], [2.91, 6.18, 19.18], [-2.91, 10.3, 19.18], [0.0, 0.0, 21.24], [2.91, 4.12, 21.24], [0.0, 4.12, 21.24], [-2.91, 10.3, 23.3], [2.91, 6.18, 23.3], [0.0, 4.12, 25.36], [-2.91, 8.24, 25.36], [0.0, 0.0, 25.36], [3.26, 5.83, 27.23], [-2.91, 10.24, 27.53], [0.01, 0.45, 29.06], [2.81, 5.05, 29.83], [0.14, 4.59, 29.47], [2.75, 7.64, 30.59], [2.94, 11.13, 7.21], [0.01, 12.3, 9.29], [2.96, 8.81, 8.62], [-0.03, 8.32, 8.66], [-2.92, 5.96, 10.77], [2.92, 9.95, 11.15], [0.0, 8.24, 13.0], [2.91, 12.36, 13.0], [0.0, 12.36, 13.0], [2.91, 10.3, 15.06], [-2.91, 6.18, 15.06], [0.0, 12.36, 17.12], [2.91, 8.24, 17.12], [0.0, 8.24, 17.12], [-2.91, 6.18, 19.18], [2.91, 10.3, 19.18], [0.0, 8.24, 21.24], [-2.91, 4.12, 21.24], [0.0, 12.36, 21.24], [2.91, 10.3, 23.3], [-2.91, 6.18, 23.3], [0.0, 12.36, 25.36], [2.91, 8.24, 25.36], [0.0, 8.24, 25.36], [-3.42, 5.92, 27.54], [2.87, 10.3, 27.48], [-0.31, 8.42, 29.07], [-3.03, 4.42, 29.88], [0.29, 11.95, 30.77], [-3.13, 6.92, 31.17], [2.1, 6.96, 43.14], [0.57, 10.11, 43.19], [-2.73, 10.38, 42.79], [2.59, 4.56, 42.23], [2.07, 9.05, 41.44], [-0.88, 9.07, 41.33], [-3.32, 10.8, 40.21], [1.94, 5.02, 39.84], [0.64, 7.99, 39.63], [-0.79, 11.07, 39.49], [-3.43, 10.85, 37.25], [2.89, 8.53, 37.03], [-0.35, 8.72, 36.82], [-0.93, 11.18, 36.43], [2.34, 4.48, 35.4], [1.48, 7.46, 35.26], [-0.99, 9.14, 34.42], [-1.58, 11.55, 33.9], [0.99, 3.6, 33.43], [1.44, 9.49, 33.53], [4.05, 9.71, 43.14], [2.51, 12.86, 43.19], [-0.79, 13.12, 42.79], [4.53, 7.3, 42.23], [-1.82, 3.55, 41.44], [1.07, 11.82, 41.33], [-1.37, 13.54, 40.21], [3.88, 7.77, 39.84], [2.59, 10.74, 39.63], [1.15, 13.82, 39.49], [-1.5, 13.64, 37.16], [-1.04, 2.99, 37.05], [1.58, 11.47, 36.72], [1.01, 13.91, 36.37], [4.5, 7.57, 35.37], [3.42, 10.23, 35.18], [0.88, 11.94, 34.31], [0.38, 14.39, 33.88], [3.02, 6.29, 33.7], [-2.46, 3.99, 33.42], [0.16, 4.22, 43.14], [-1.37, 7.36, 43.19], [-4.67, 7.63, 42.79], [0.65, 1.81, 42.23], [0.12, 6.3, 41.44], [-2.82, 6.33, 41.33], [-5.26, 8.05, 40.21], [-0.0, 2.27, 39.84], [-1.3, 5.25, 39.63], [-2.73, 8.32, 39.49], [-5.36, 8.13, 37.21], [0.88, 5.73, 37.0], [-2.32, 5.94, 36.71], [-2.84, 8.39, 36.44], [0.52, 1.91, 35.37], [-0.55, 4.6, 35.18], [-2.95, 6.46, 34.28], [-3.47, 8.91, 33.95], [4.92, 9.15, 33.42], [-0.43, 6.74, 33.53]], "relaxed_positions_A": [[-2.89, 11.13, 7.21], [0.01, 4.06, 9.29], [-2.86, 8.81, 8.62], [-0.03, 0.08, 8.66], [2.91, 5.96, 10.77], [-2.91, 9.95, 11.15], [0.0, 0.0, 13.0], [-2.91, 12.36, 13.0], [0.0, 4.12, 13.0], [-2.91, 10.3, 15.06], [2.91, 6.18, 15.06], [0.0, 4.12, 17.12], [-2.91, 8.24, 17.12], [0.0, 0.0, 17.12], [2.91, 6.18, 19.18], [-2.91, 10.3, 19.18], [0.0, 0.0, 21.24], [2.91, 4.12, 21.24], [0.0, 4.12, 21.24], [-2.91, 10.3, 23.3], [2.91, 6.18, 23.3], [0.0, 4.12, 25.36], [-2.91, 8.24, 25.36], [0.0, 0.0, 25.36], [3.23, 5.86, 27.23], [-2.93, 10.25, 27.45], [0.05, 0.53, 29.14], [2.78, 5.17, 29.87], [0.12, 4.61, 29.45], [2.72, 7.77, 30.56], [2.94, 11.13, 7.21], [0.01, 12.3, 9.29], [2.96, 8.81, 8.62], [-0.03, 8.32, 8.66], [-2.92, 5.96, 10.77], [2.92, 9.95, 11.15], [0.0, 8.24, 13.0], [2.91, 12.36, 13.0], [0.0, 12.36, 13.0], [2.91, 10.3, 15.06], [-2.91, 6.18, 15.06], [0.0, 12.36, 17.12], [2.91, 8.24, 17.12], [0.0, 8.24, 17.12], [-2.91, 6.18, 19.18], [2.91, 10.3, 19.18], [0.0, 8.24, 21.24], [-2.91, 4.12, 21.24], [0.0, 12.36, 21.24], [2.91, 10.3, 23.3], [-2.91, 6.18, 23.3], [0.0, 12.36, 25.36], [2.91, 8.24, 25.36], [0.0, 8.24, 25.36], [-3.33, 5.95, 27.47], [2.91, 10.29, 27.38], [-0.37, 8.37, 29.05], [-3.1, 4.46, 29.84], [0.13, 12.03, 30.39], [-3.17, 6.89, 31.17], [2.11, 6.94, 43.21], [0.58, 10.09, 43.26], [-2.72, 10.36, 42.86], [2.6, 4.54, 42.31], [2.07, 9.03, 41.51], [-0.87, 9.05, 41.4], [-3.31, 10.78, 40.28], [1.95, 5.0, 39.91], [0.65, 7.98, 39.7], [-0.78, 11.05, 39.56], [-3.43, 10.85, 37.26], [2.9, 8.52, 37.05], [-0.36, 8.71, 36.89], [-0.92, 11.15, 36.45], [2.35, 4.47, 35.39], [1.45, 7.44, 35.28], [-0.99, 9.14, 34.46], [-1.54, 11.56, 33.9], [0.97, 3.62, 33.43], [1.43, 9.5, 33.54], [4.05, 9.69, 43.21], [2.52, 12.84, 43.26], [-0.78, 13.1, 42.86], [4.54, 7.28, 42.31], [-1.81, 3.54, 41.51], [1.07, 11.8, 41.4], [-1.37, 13.52, 40.28], [3.89, 7.75, 39.91], [2.59, 10.72, 39.7], [1.16, 13.8, 39.56], [-1.49, 13.62, 37.17], [-1.03, 3.0, 37.08], [1.57, 11.48, 36.83], [1.02, 13.91, 36.39], [4.49, 7.55, 35.34], [3.42, 10.22, 35.21], [0.92, 11.93, 34.4], [0.4, 14.36, 33.88], [2.99, 6.3, 33.67], [-2.47, 3.99, 33.42], [0.17, 4.2, 43.21], [-1.36, 7.35, 43.26], [-4.66, 7.61, 42.86], [0.66, 1.79, 42.31], [0.13, 6.28, 41.51], [-2.81, 6.31, 41.4], [-5.25, 8.03, 40.28], [0.0, 2.26, 39.91], [-1.29, 5.23, 39.7], [-2.73, 8.3, 39.56], [-5.36, 8.14, 37.21], [0.91, 5.71, 37.04], [-2.32, 5.95, 36.8], [-2.83, 8.39, 36.44], [0.52, 1.93, 35.39], [-0.53, 4.64, 35.2], [-2.94, 6.44, 34.32], [-3.46, 8.89, 33.94], [4.9, 9.17, 33.44], [-0.44, 6.76, 33.52]], "largest_force_eV_per_A": 0.018}, "notes_on_the_results": {"warnings": ["RbGeI₃'s bare levels, and so the dipole, are those of its partly filled plane, and may be far from a real surface's. So may the line-up, where the crystals hardly bond.", "The Fermi level has reached r²SCAN's own conduction band, whose carriers hold it back, so the barriers are less sure. The edges are read just behind the relaxed atoms.", "A negative barrier's size isn't reliable, since the edges were corrected after the charge had settled, and the k-mesh misses the band's extremum. It means that there is little or no barrier, and that the other is about the gap.", "The joined cell has rearranged, moving an atom of I in RbGeI₃ by 1.9 Å, and another search could end elsewhere.", "In the joined cell, through much of the slab of RbGeI₃, some distances between neighbours have changed by about 0.4 Å beyond any strain, so it may no longer have the structure that is named."]}, "run_times": ["structure search with the learned potential PET-MAD and D3 (120 atoms): 288 s on 16 vCPUs (AMD EPYC).", "r²SCAN+rVV10 potentials and edges of a bulk crystal in our DFT code (5 atoms): 12 s on 16 vCPUs (Intel Xeon).", "HSE06 band edges of a bulk crystal in our DFT code (5 atoms): 18 s on 16 vCPUs (AMD EPYC).", "r²SCAN+rVV10 relaxation of a slab in our DFT code, 3 runs (60 to 120 atoms): 82 to 916 s each on 16 vCPUs (Intel Xeon).", "r²SCAN+rVV10 single point of a slab in our DFT code, 3 runs (60 to 120 atoms): 79 to 849 s each on 16 vCPUs (Intel Xeon)."]}